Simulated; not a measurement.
{"title": "Diffusion of Be through Ti₂AlN, as an interstitial", "series": ["Be in conducting nitrides, between the sites", "Guests in Ti₂AlN, between the sites"], "method": "Plane-wave PAW DFT in our DFT code, in a neutral periodic cell of the ideal crystal, of fixed size, at 0 K, with no zero-point energy or spin–orbit coupling. The learned potential PET-OMat-S 1.0 proposed starting structures, and gives none of the values. r²SCAN relaxed them with quicker settings: a 2×2×2 k-mesh, a smearing of 0.2 eV, coarser grids, larger cores for a host's late metals, and plane waves that fade out around 390 eV. r²SCAN's energies are single points at those structures, on a 6×6×5 mesh (interpolated from a coarser one) with that cutoff at 510 eV and a search for lower electronic and magnetic states, and are extrapolated from a smearing of 0.1 eV to none. PBEsol, RPBE and optB86b-vdW gave single points on the coarse mesh, with spin only where r²SCAN has moments and with those structures stretched to each one's own lattice, and take r²SCAN's correction for the mesh.", "search": "The potential found 17 forms and tried 43 paths between them. r²SCAN then made 13 relaxations, screened the saddles that could matter by single points, and made 10 climbing-image elastic bands, from bent starts. No saddle's vibrations were calculated. The search lets the guest push out a host atom that stays near, but adds no other defect to the ideal crystal. This is diffusion through the perfect lattice, while in a real film grain boundaries are often much faster.", "definitions": "The migration barrier is the highest saddle of the lowest path found on which the guest can travel without end, over the defect's lowest form. The highest saddle over the guest's own element is the solution energy plus the barrier. The guest comes from hexagonal close-packed Be. A relaxation volume is by how much the defect would swell the crystal at a fixed shape (which the bulk modulus also assumes), and directions are on the conventional cell's three axes.", "known_errors": "Interstitials' barriers in compounds haven't been checked against measurements. In tests, a final mesh 1.6 times as dense moved 9 barriers by 0.01 eV on average (0.4% of their size, and 0.03 eV at most), and 21 vacancies' formation energies by 0.03 eV on average (1.4% of their size, and 0.13 eV at most). Cells of twice the size moved 14 barriers by 0.09 eV on average (3.0% of their size, and 0.39 eV at most), and 12 vacancies' formation energies by 0.07 eV on average (2.3% of their size, and 0.29 eV at most). VASP in our DFT code's place moved 7 barriers by 0.01 eV on average (0.3% of their size, and 0.02 eV at most), and 4 vacancies' formation energies by 0.01 eV on average (0.3% of their size, and 0.02 eV at most). The search can miss a lower path or form. Of 53 routes that a test searched again, twice as hard and with other potentials, 4 ended with a saddle or a resting form over 0.1 eV lower, and 2 with one that much higher, by up to 23% of the barrier. ", "host": {"name": "Ti₂AlN", "structure": "layered MAX phase", "space_group": "P6_3/mmc (194)", "r²SCAN lattice constants, Å": [2.977, 2.977, 13.621], "r²SCAN bulk modulus, GPa": 167, "supercell": "128 sites, at least 11.91 Å from their images", "formation energy, eV per atom": {"r²SCAN": -1.3, "PBEsol": -1.29, "RPBE": -1.07, "optB86b-vdW": -1.28}, "r²SCAN mean Bader charges, e": {"Ti": 1.36, "Al": -0.84, "N": -1.88}}, "values": {"migration barrier, eV": {"r²SCAN": 0.94, "PBEsol": 0.88, "RPBE": 0.85, "optB86b-vdW": 0.86}, "solution energy, eV": {"r²SCAN": 1.03, "PBEsol": 1.17, "RPBE": 1.09, "optB86b-vdW": 1.08}, "highest saddle over the guest's own element, eV": {"r²SCAN": 1.97, "PBEsol": 2.05, "RPBE": 1.94, "optB86b-vdW": 1.95}, "directions": "That barrier is for travel within the (0 0 1) plane or any equivalent.", "migration barrier in all three dimensions (an upper bound), eV": {"r²SCAN": 4.74, "PBEsol": 4.49, "RPBE": 4.33, "optB86b-vdW": 4.41}, "agreement": "r²SCAN, PBEsol, RPBE and optB86b-vdW put the migration barrier from 0.85 to 0.94 eV, a spread of 10% of r²SCAN's value."}, "rates": {"about": "Each is log₁₀ of a rate in s⁻¹, as ν exp(−E/kT) with that functional's energy. ν is 7.6 THz, the frequency in a sine-shaped well of the limiting hop's r²SCAN height, length and mass. That leaves out the entropy and the number of equivalent hops, which can add two or more decades, and an error of 0.1 eV is 0.75 decades at 400 °C.", "one interstitial's passages over the highest saddle": {"100 °C": {"r²SCAN": 0.2, "PBEsol": 1.0, "RPBE": 1.4, "optB86b-vdW": 1.2}, "400 °C": {"r²SCAN": 5.8, "PBEsol": 6.3, "RPBE": 6.5, "optB86b-vdW": 6.4}, "800 °C": {"r²SCAN": 8.5, "PBEsol": 8.7, "RPBE": 8.9, "optB86b-vdW": 8.8}}}, "the lowest form, in r²SCAN": {"form": "The guest lies off the sites, 1.72 Å from the nearest.", "guest's nearest atoms' distances, Å": {"Al": [2.15, 2.15, 2.15], "Ti": [2.73, 2.73, 2.73, 2.74, 2.74, 2.74]}, "guest's moment, μB": 0.0, "relaxation volume, Å³": 4.1, "atoms around the guest (x y z from it, Å)": "Al 0.01 -2.15 0.00; Al -1.86 1.08 0.00; Al 1.86 1.07 0.00; Ti 1.47 -0.85 2.14; Ti 0.00 1.69 2.14; Ti -1.47 -0.85 2.15; Ti 0.00 1.69 -2.15; Ti 1.47 -0.85 -2.15; Ti -1.47 -0.85 -2.15; N 0.00 0.00 3.37; N 0.00 0.00 -3.38"}, "the highest saddle, in r²SCAN": {"on a hop in which": "the guest moves 2.97 Å", "guest's nearest atoms' distances, Å": {"Al": [2.13, 2.41, 2.41], "Ti": [2.49, 2.49]}, "guest's moment, μB": 0.0, "relaxation volume, Å³": 6.5, "atoms around the guest (x y z from it, Å)": "Al 0.00 -2.13 0.00; Al 1.49 1.89 0.00; Al -1.50 1.89 0.00; Ti 0.00 1.03 2.26; Ti 0.00 1.03 -2.27; Al 2.98 -0.70 0.00; Al -3.00 -0.70 0.00; Ti 1.48 -1.58 2.19; Ti -1.49 -1.58 2.19; Ti 1.48 -1.58 -2.19; Ti -1.49 -1.58 -2.19"}, "path": {"about": "Energies here are r²SCAN's with the quicker settings, over form A, which is the lowest with the final ones. These hops can be repeated without end, and each round advances the guest by 2.98 Å along [1 0 0] on average.", "forms": {"A": {"energy, eV": 0.0, "form": "The guest lies off the sites, 1.72 Å from the nearest."}}, "hops": [{"from": "A", "to": "A", "in which": "the guest moves 2.97 Å", "top, eV": 0.94}]}, "run_times": ["r²SCAN relaxation of the perfect supercell, in our DFT code (128 atoms): 70 s on 16 vCPUs (AMD EPYC).", "r²SCAN single points at the full cutoff, on the fine mesh with a search for lower electronic states, and on the coarse mesh, in our DFT code (128 atoms): 373 s on 32 vCPUs (AMD EPYC).", "single points in PBEsol, RPBE, optB86b-vdW, in our DFT code (128 atoms): 147 s on 8 vCPUs (AMD EPYC).", "relaxations of a reference crystal or molecule in each functional, in our DFT code, 10 runs (1 to 8 atoms): 6 to 39 s each on 8 vCPUs (AMD EPYC, Intel Xeon).", "a search for forms and paths with the learned potential PET-OMat-S 1.0, which only proposes structures (129 atoms): 626 s on 8 vCPUs (Intel Xeon).", "a stretch of the search for the lowest path, which is many r²SCAN relaxations and elastic bands, in our DFT code (129 atoms): 505 s on one H100.", "r²SCAN single points at the full cutoff, on the fine mesh with a search for lower electronic states, and on the coarse mesh, in our DFT code, 4 runs (129 atoms): 39 to 78 s each on one H100.", "single points in PBEsol, RPBE, optB86b-vdW, in our DFT code (129 atoms): 48 s on one H100."]}